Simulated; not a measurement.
{"property": "segregation of a dopant, solute or vacancy to a planar fault", "host": "Nb", "host_structure": "bcc", "fault": "coherent twin boundary on (1 1 2)", "guest": "Ca on a site of Nb", "series": ["Guests on sites of Nb at the coherent twin boundary on (1 1 2) in bcc Nb"], "definition": "A segregation energy is that of the cell with the guest at a site, less that with it at the reference, 8.8 Å from the fault's middle. A negative one means that the fault binds the guest. The crystal is mirrored across the boundary. As the clean fault relaxed, its two sides moved 0.5 Å sideways from the ideal structure's.", "method": "r²SCAN, with plane waves and PAW, in a fixed periodic cell of 156 sites, in which the faults lie 18 Å apart and the guest 9.3 Å from its images. The learned potential PET-MAD, which knows no charge, relaxed 15 starts, with the guest or its neighbours pushed off each site. r²SCAN relaxed every atom, from each ideal site, keeping each start's symmetry, with each grain's centre held sideways. The plane waves faded out smoothly about a cutoff of 330 eV, with Gaussian smearing of 0.2 eV, and energies are taken to zero width. It was relaxed on 4×4×1 k-points, and its energy is on 7×6×2 (generalised). The DFT code's search for lower electronic states ran on each final structure, on the coarser mesh, and included magnetic ones. PBEsol and RPBE repeated the main sites as single points on r²SCAN's structures, at 300 and 300 eV. The structures were scaled by 0.991 for PBEsol and 1.008 for RPBE, which brings the pure host to that functional's own volume. There is no spin–orbit coupling, and no vibration or temperature. Neighbours are listed out to 3.49 Å, or to 1.22 times the nearest one's distance if that is more.", "known_errors": "These segregation energies haven't been checked against measurements. Wider or longer cells, or denser k-meshes, moved the energies of ten substitutional solutes in nonmagnetic elemental metals by 0.005 eV (5%) on average, and at most by 0.02. Larger cells weren't tried in compounds. A search with three times the starts and no symmetry changed one of 13 cases drawn at random, none of them an interstitial, by over 0.01 eV. That was Ni in TiN, by 0.06, which can leave its site in several directions. A metal's expansion is an estimate, corrected by the finer mesh's stress and a guessed stiffness, and can differ by 0.05 Å from its relaxed structure's.", "doubts": ["Some of these results are doubtful; see the notes after them."], "segregation_energy_on_the_site_nearest_the_fault's_middle_eV": {"r2SCAN": -0.208, "PBEsol": -0.243, "RPBE": -0.22}, "agreement": "The methods agree on the sign. They span 0.035, or 16% of their mean size.", "sites": [{"height_ang": -0.68, "segregation_energy_eV": {"r2SCAN": -0.208, "PBEsol": -0.243, "RPBE": -0.22}, "r2SCAN": {"without_the_guest": {"neighbours_ang": "1 Nb at 2.805, 2 Nb at 2.842, 2 Nb at 2.861, 1 Nb at 2.908, 4 Nb at 3.060, 1 Nb at 3.242, 2 Nb at 3.380", "bader_charge_e": 0.01}, "neighbours_ang": "1 Nb at 2.940, 2 Nb at 2.979, 1 Nb at 2.995, 1 Nb at 3.012, 1 Nb at 3.032, 2 Nb at 3.122, 2 Nb at 3.127, 1 Nb at 3.316, 2 Nb at 3.410", "move_off_the_site_ang": 0.02, "bader_charge_e": 1.08, "segregation_on_the_coarser_mesh_eV": -0.202}}, {"height_ang": -2.06, "segregation_energy_eV": {"r2SCAN": -0.162, "PBEsol": -0.163, "RPBE": -0.132}, "r2SCAN": {"without_the_guest": {"neighbours_ang": "1 Nb at 2.805, 1 Nb at 2.829, 4 Nb at 2.844, 2 Nb at 2.861, 1 Nb at 3.287, 2 Nb at 3.299, 2 Nb at 3.380", "bader_charge_e": -0.03}, "neighbours_ang": "1 Nb at 2.920, 2 Nb at 2.951, 2 Nb at 2.966, 1 Nb at 2.975, 1 Nb at 2.996, 1 Nb at 3.016, 1 Nb at 3.329, 2 Nb at 3.343, 2 Nb at 3.409", "move_off_the_site_ang": 0.05, "bader_charge_e": 1.06, "segregation_on_the_coarser_mesh_eV": -0.163}}, {"height_ang": -3.38, "segregation_energy_eV": {"r2SCAN": 0.067}, "r2SCAN": {"without_the_guest": {"neighbours_ang": "2 Nb at 2.846, 1 Nb at 2.851, 2 Nb at 2.861, 2 Nb at 2.866, 1 Nb at 2.908, 1 Nb at 3.242, 2 Nb at 3.289, 2 Nb at 3.299, 1 Nb at 3.320", "bader_charge_e": 0.02}, "neighbours_ang": "1 Nb at 2.958, 2 Nb at 2.969, 1 Nb at 2.974, 2 Nb at 2.990, 1 Nb at 3.003, 1 Nb at 3.048, 1 Nb at 3.295, 2 Nb at 3.304, 2 Nb at 3.335, 1 Nb at 3.368", "move_off_the_site_ang": 0.02, "bader_charge_e": 1.07, "segregation_on_the_coarser_mesh_eV": 0.072}}, {"height_ang": -7.44, "segregation_energy_eV": {"r2SCAN": -0.056}, "r2SCAN": {"without_the_guest": {"neighbours_ang": "5 Nb at 2.859, 3 Nb at 2.866, 1 Nb at 3.295, 4 Nb at 3.304, 1 Nb at 3.319", "bader_charge_e": 0.0}, "neighbours_ang": "6 Nb at 2.993, 1 Nb at 3.004, 1 Nb at 3.015, 2 Nb at 3.329, 3 Nb at 3.351, 1 Nb at 3.358", "move_off_the_site_ang": 0.02, "bader_charge_e": 1.08, "segregation_on_the_coarser_mesh_eV": -0.062}}, {"height_ang": -8.78, "role": "the reference", "stands_at_eV": 0.0, "r2SCAN": {"without_the_guest": {"neighbours_ang": "8 Nb at 2.861, 6 Nb at 3.305", "bader_charge_e": 0.0}, "neighbours_ang": "6 Nb at 2.989, 2 Nb at 3.014, 6 Nb at 3.345", "move_off_the_site_ang": 0.0, "bader_charge_e": 1.08}}], "relaxation_volume_at_the_reference_from_the_cell's_pressure_r2SCAN_ang3": 9.4, "clean_fault_r2SCAN": {"energy_mJ_per_m2": 239, "expansion_along_the_normal_ang": 0.03, "volume_for_each_site_ang3": 18.06}, "perfect_crystal_r2SCAN": {"space_group": "Im-3m (229)", "unstrained_cell_to_which_the_indices_refer": {"a_ang": 3.304, "b_ang": 3.304, "c_ang": 3.304, "alpha": 90.0, "beta": 90.0, "gamma": 90.0}, "bulk_modulus_at_fixed_shape_and_sites_GPa": 174}, "structures_r2SCAN": {"about": "The atoms are those nearest the guest, in Å from it, with z along the fault's normal.", "cell_ang": [[0.0, -9.344, 0.0], [8.583, 4.672, 0.0], [0.0, 0.0, 35.13]], "at_a_height_of_-0.68_ang": ["Ca 0.000 0.000 0.000", "Nb -0.576 0.000 2.883", "Nb 0.892 -2.415 -1.500", "Nb 0.892 2.415 -1.500", "Nb -2.994 0.000 -0.082", "Nb 3.012 0.000 0.026", "Nb -1.097 0.000 -2.827", "Nb -1.474 2.363 1.410", "Nb -1.474 -2.363 1.410", "Nb 1.501 -2.388 1.350", "Nb 1.501 2.388 1.350", "Nb 1.826 0.000 -2.768", "Nb -2.023 2.349 -1.419", "Nb -2.023 -2.349 -1.419", "Nb 2.309 0.000 2.764", "Nb -3.417 0.000 2.731", "Nb 3.705 -2.333 -1.417", "Nb 3.705 2.333 -1.417", "Nb 0.004 4.672 -0.034", "Nb 0.368 -2.343 4.079", "Nb 0.368 2.343 4.079", "Nb -0.107 -2.343 -4.115", "Nb -0.107 2.343 -4.115", "Nb -3.923 0.000 -2.759", "Nb -4.278 2.325 1.367", "Nb -4.278 -2.325 1.367"], "at_the_reference": ["Ca 0.000 0.000 0.000", "Nb 0.987 -2.438 -1.418", "Nb -0.987 2.438 1.418", "Nb 0.987 2.438 -1.418", "Nb -0.987 -2.438 1.418", "Nb 2.990 0.000 -0.001", "Nb -2.990 0.000 0.001", "Nb 0.993 0.000 2.846", "Nb -0.993 0.000 -2.846", "Nb 1.941 -2.349 1.378", "Nb -1.941 2.349 -1.378", "Nb 1.941 2.349 1.378", "Nb -1.941 -2.349 -1.378", "Nb 1.920 0.000 -2.740", "Nb -1.920 0.000 2.740", "Nb -3.812 2.334 1.355", "Nb 3.812 -2.334 -1.355", "Nb -3.812 -2.334 1.355", "Nb 3.812 2.334 -1.355", "Nb 0.000 4.672 0.000", "Nb 3.820 0.000 2.718", "Nb -3.820 0.000 -2.718", "Nb 0.014 -2.343 4.094", "Nb -0.014 -2.343 -4.094", "Nb 0.014 2.343 4.094", "Nb -0.014 2.343 -4.094"]}, "notes_on_the_results": {"doubts": ["The two farthest sites differ by 0.056 eV, or 27% of the largest energy near the fault, so the reference is that uncertain."]}, "run_times": ["r²SCAN relaxation of the perfect crystal, in the DFT code (1 atoms): 10 s on 8 vCPUs (AMD EPYC).", "a search of a boundary's structures on the learned potential PET-MAD (26 atoms): 52 s on 16 vCPUs (AMD EPYC).", "r²SCAN relaxation of a fault, with single points of it and of the perfect crystal, in the DFT code (26 atoms): 2,596 s on 16 vCPUs (Intel Xeon).", "a search of a guest's sites and forms on the learned potential PET-MAD (156 atoms): 40 s on 16 vCPUs (Intel Xeon).", "r²SCAN runs of the wide cell without a guest, in the DFT code, 2 runs (156 atoms): 290 to 1,792 s each on 16 vCPUs (AMD EPYC 9755).", "r²SCAN relaxation and single point of a guest at one site, in the DFT code, 5 runs (156 atoms): 917 to 1,500 s each on 32 vCPUs (AMD EPYC, AMD EPYC 9755, Intel Xeon).", "PBEsol search for the perfect crystal's volume, in the DFT code (1 atoms): 4 s on 8 vCPUs (AMD EPYC).", "PBEsol single points on r²SCAN's structures, in the DFT code, 3 runs (156 atoms): 1,317 to 1,935 s each on 16 vCPUs (AMD EPYC 9755, Intel Xeon).", "RPBE search for the perfect crystal's volume, in the DFT code (1 atoms): 4 s on 8 vCPUs (AMD EPYC).", "RPBE single points on r²SCAN's structures, in the DFT code, 3 runs (156 atoms): 1,144 to 1,692 s each on 16 vCPUs (Intel Xeon)."]}